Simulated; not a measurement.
{"material": "Fm-3m Ir₂P(110) on I-42d CuBSe₂(101)", "family": "metals on semiconductors and insulators", "design": {"substrate": "CuBSe2", "film": "Ir2P", "fit": 1}, "method": "One abrupt interface between two stoichiometric slabs in vacuum, at 0 K, with the film strained to the substrate. Indices are on the axes of each space group's standard setting. Each crystal was relaxed beforehand in r²SCAN+rVV10 in VASP. The learned potential PET-MAD ranked its faces and endings, and with D3 chose the arrangement, and but for magnetic metals and some other magnets set the film's thinning and inner displacements and each slab's far face, which DFT holds as they are. r²SCAN+rVV10 in our DFT code (PAW, 480 eV, dipole correction) relaxed up to 6 Å on each side of the interface, and the same atoms of each slab alone, for up to three pairs of endings. The values are those of the pair with the highest work of separation less the cost of its two cuts, which is the potential's less what the bare slabs gain in DFT. Band edges are those of the unstrained bulk crystals in HSE06, plus any spin–orbit shift from r²SCAN in VASP, lined up by the atoms' potentials in each slab's middle, and followed to the interface along any field there.", "check_against_measurements": {"summary": "The barriers were compared with published measurements on 249 pairs, whatever face was measured and with a pair's two barriers related by its measured gap, and were 0.45 eV off for electrons and 0.53 for holes (root mean square), with the largest misses on wide gaps. Their differences between two substrates under one metal beat predicting none, though for electrons only narrowly without the gaps of over 5 eV, but those between two metals on one substrate didn't: they were 0.44 eV off against 0.38, though 70% of those measured at 0.2 eV or more had the right sign. The works were compared with those of 62 pairs, mostly from liquid drops on ceramics or glass and then raised by 28% (the median by which the solid metals' calculated surface energies exceed their liquids' measured surface tensions), and were 0.76 J/m² too high on average, most of all on nitrides, SiC and diamond, and their differences were worse than predicting none (1.04 against 0.54 J/m²). The dipole is unchecked. Where two metals' barriers were calculated to differ by 0.65 eV or more, the measured difference was typically a third of that, so a ranking of metals is the calculation's, and may not hold in real contacts. The 25 electron barriers that were calculated at 0.6 eV or less, with 1.5 eV or more for holes, were 0.5 eV too low on average. About a fifth of the library was added after this comparison: most of its magnets, ordered alloys and semimetals, every crystal of over 24 atoms, and those with Pr, Nd or a noble gas. Eleven electron barriers with those metals, seven of them Cr's, were then 0.77 eV off, or 0.43 without Cr on BN, which was 2.2 eV too low. Three more were stopped unfinished.", "properties": {"electron barrier": {"bar": "missed, with an error in a change of substrate of 0.63 eV, against a bar of 0.40 and 1.31 for predicting no change", "least_change_taken_as_resolved": "0.65 eV"}, "hole barrier": {"bar": "missed, with an error in a change of substrate of 0.80 eV, against a bar of 0.40 and 1.71 for predicting no change", "least_change_taken_as_resolved": "0.8 eV"}}, "failed": {"a barrier's change between two metals on one substrate": "an error of 0.44 eV, against a bar of 0.40 and 0.38 for predicting no change", "work of separation": "an error in a change of 1.04 J/m², against a bar of 0.45 and 0.54 for predicting no change"}}, "known_limit": "Against measurements of liquid metals on crystals with a gap, this method's works of separation did worse than predicting no change. They are those of ideal, clean faces, and can be many times the measured ones, above all on diamond, SiC and nitrides. Our DFT code often warns that a k-mesh, which is shifted off Γ, lacks the crystal's symmetry. For 107 bulk crystals with that warning, the HSE06 gaps were within 0.1 eV of VASP's. Its effect on the slabs is untested.", "warnings": ["Nothing tests how far the two crystals would react in time, or whether this interface could be grown. Other faces, endings or oxygen contents can give very different values."], "caution": "Some of these results are doubtful; see the notes after them.", "substrate": {"formula": "CuBSe2", "space_group": "I-42d", "lattice_lengths_A": [5.273, 5.273, 9.643], "face": "(101)", "cells_in_the_ending": 1, "outer_planes_before_relaxing": "Cu, Se at 0.6 Å, Cu at 1.2 Å, Se at 1.9 Å", "on_the_relaxed_bare_face": "each element's outermost atom lies at a depth of 0.0 Å for Se, 0.3 Å for Cu and 1.9 Å for B", "hse06_gap_eV": 2.34, "r2scan_rvv10_gap_without_spin_orbit_coupling_eV": 1.66, "spin_orbit_coupling_included": true, "bare_ionisation_energy_eV": 5.24, "bare_electron_affinity_eV": 2.89}, "film": {"formula": "Ir2P", "space_group": "Fm-3m", "lattice_lengths_A": [5.531, 5.531, 5.531], "face": "(110)", "cells_in_the_ending": 1, "outer_planes_before_relaxing": "Ir₂P, Ir₂P at 2.0 Å", "on_the_relaxed_bare_face": "each element's outermost atom lies at a depth of 0.0 Å for P and 0.0 Å for Ir", "note": "The lattice lengths are the unstrained crystal's, and the bare levels the strained film's.", "bare_work_function_eV": 5.14}, "fit": "4 cells of Ir₂P(110) on 3 of CuBSe₂(101), with [1-11] along [1-3-1], in 86.9 Å² and 168 atoms; the film is strained by +1.1% and −0.6% in the plane and −0.5% along its normal", "values": {"electron_barrier_eV": 1.53, "hole_barrier_eV": 0.81, "work_of_separation_J_per_m2": 1.93, "shortest_distance_across_A": 2.27, "interface_dipole_eV": 0.71}, "standard_errors": {}, "definitions": {"electron_barrier_eV": "The substrate's conduction edge less the Fermi level.", "hole_barrier_eV": "The Fermi level less the substrate's valence edge.", "work_of_separation_J_per_m2": "The energy to part the interface into two relaxed slabs, with the film still strained.", "shortest_distance_across_A": "The shortest distance between an atom of the substrate and one of the film.", "interface_dipole_eV": "How far joining raises the film's levels against the substrate's, from where a common vacuum level puts them."}, "search": ["the learned potential PET-MAD, with D3's dispersion, relaxed 32 placings of 2 pairs of endings, and has a work of separation of 2.02 J/m² for this one", "CuBSe₂ ends, before relaxing and in one cell of its face, in Cu, Se at 0.6 Å, Cu at 1.2 Å, Se at 1.9 Å", "Ir₂P ends, before relaxing and in one cell of its face, in Ir₂P, Ir₂P at 2.0 Å"], "other_endings": ["in the same DFT with CuBSe₂ ending in Se, B at 0.4 Å, Se at 0.9 Å, B at 1.5 Å, which ranks 0.39 J/m² behind: electron barrier 1.61 eV, hole barrier 0.74 eV, dipole +0.14 eV and work of separation 1.54 J/m², with a bare ionisation energy of 5.74 eV for CuBSe₂ and Ir–B nearest across (its joined cell's furthest atom, of B, moved 1.66 Å; less sure, for a rearranged joined cell)"], "bonding": "shortest distance across 2.27 Å (P–Cu, the film's atom first); contacts within 1.17 times their covalent radii and 0.7 Å of both atoms' shortest: P–Cu 3.5 per nm² at 2.27–2.34 Å, Ir–Se 5.8 per nm² at 2.45–2.56 Å, Ir–Cu 16.1 per nm² at 2.50–3.02 Å", "structure": {"cell_A": [[7.91, 5.495, 0.0], [-7.91, 5.495, 0.0], [0.0, 0.0, 43.2]], "symbols": "Se B Se B Se Cu Se Cu Se B Se B Se Cu Se Cu Se B Se B Se Cu Se Cu Se B Se B Se Cu Se Cu Se B Se B Se Cu Se Cu Se B Se B Se Cu Se Cu Se B Se B Se Cu Se Cu Se B Se B Se Cu Se Cu Se B Se B Se Cu Se Cu Se B Se B Se Cu Se Cu Se B Se B Se Cu Se Cu Se B Se B Se Cu Se Cu Ir Ir P Ir Ir P Ir Ir P Ir Ir P Ir Ir P Ir Ir P Ir Ir P Ir Ir P Ir Ir P Ir Ir P Ir Ir P Ir Ir P Ir Ir P Ir Ir P Ir Ir P Ir Ir P Ir Ir P Ir Ir P Ir Ir P Ir Ir P Ir Ir P Ir Ir P Ir Ir P Ir Ir P", "substrate_atoms": 96, "positions_from_the_learned_potential_A": [[1.28, 6.02, 7.26], [0.29, 7.49, 8.15], [1.09, 9.31, 7.96], [2.63, 5.41, 8.68], [-1.4, 7.13, 9.08], [2.58, 8.97, 9.81], [-3.71, 5.07, 10.43], [0.0, 6.79, 10.97], [1.32, 8.59, 11.78], [-0.0, 10.15, 12.16], [-1.56, 6.36, 12.73], [2.64, 8.05, 13.3], [-3.96, 4.12, 13.67], [-0.0, 5.93, 14.46], [1.56, 7.62, 15.04], [-0.0, 9.31, 15.62], [-1.32, 5.62, 16.41], [2.64, 7.2, 16.78], [-4.2, 3.39, 17.35], [-5.27, 5.08, 17.93], [1.32, 6.65, 18.3], [-0.0, 8.46, 19.09], [-6.35, 4.69, 19.63], [2.55, 6.25, 20.28], [-1.28, 8.13, 21.08], [-5.22, 4.27, 21.3], [1.05, 5.84, 22.08], [0.16, 7.7, 22.55], [1.36, 9.36, 22.77], [-3.05, 5.17, 24.04], [-0.52, 7.63, 24.51], [2.84, 9.0, 24.61], [-3.99, 6.02, 7.26], [-4.98, 7.49, 8.15], [3.73, 3.81, 7.96], [-2.64, 5.41, 8.68], [1.24, 1.63, 9.08], [-2.69, 8.97, 9.81], [6.84, 5.07, 10.43], [-5.27, 6.79, 10.97], [3.95, 3.1, 11.78], [2.63, 4.66, 12.16], [1.08, 0.86, 12.73], [-2.64, 8.05, 13.3], [-1.32, 9.62, 13.67], [-5.27, 5.93, 14.46], [-3.71, 7.62, 15.04], [2.64, 3.82, 15.62], [-6.59, 5.62, 16.41], [-2.64, 7.2, 16.78], [-1.56, 8.89, 17.35], [5.27, 5.08, 17.93], [-3.96, 6.65, 18.3], [2.64, 2.97, 19.09], [4.22, 4.64, 19.69], [-2.65, 6.36, 20.27], [1.24, 2.66, 20.98], [5.3, 4.21, 21.42], [-4.19, 5.94, 22.04], [2.6, 2.16, 22.45], [3.91, 3.67, 22.91], [7.56, 5.5, 24.13], [1.26, 2.08, 24.18], [-2.9, 7.71, 24.33], [6.56, 6.02, 7.26], [-2.35, 1.99, 8.15], [-1.55, 3.81, 7.96], [-0.01, 10.91, 8.68], [3.87, 7.13, 9.08], [-0.06, 3.47, 9.81], [1.57, 5.07, 10.43], [5.28, 6.79, 10.97], [-1.32, 3.1, 11.78], [-2.64, 4.66, 12.16], [3.71, 6.36, 12.73], [-0.0, 2.55, 13.3], [1.32, 4.12, 13.67], [5.27, 5.93, 14.46], [-1.08, 2.13, 15.04], [-2.64, 3.82, 15.62], [3.96, 5.62, 16.41], [-0.0, 1.7, 16.78], [1.08, 3.39, 17.35], [-0.0, 5.08, 17.93], [-1.32, 1.16, 18.3], [-2.64, 2.97, 19.09], [-1.11, 4.67, 19.66], [-0.06, 0.81, 20.28], [3.89, 8.11, 20.91], [-0.1, 4.21, 21.42], [6.35, 5.87, 22.07], [-2.75, 2.07, 22.44], [-1.5, 3.65, 22.9], [2.08, 5.22, 24.15], [3.91, 7.04, 23.99], [-1.16, 2.34, 25.18], [2.79, 3.65, 35.91], [-1.17, 6.35, 35.91], [-3.15, 7.75, 35.94], [-3.15, 6.37, 34.01], [4.76, 3.62, 34.0], [-1.17, 5.0, 34.03], [-1.17, 9.11, 32.08], [-5.13, 6.37, 32.08], [-3.15, 7.75, 32.07], [-3.14, 6.36, 30.15], [4.76, 3.63, 30.14], [-1.16, 4.99, 30.16], [-1.17, 9.1, 28.23], [-1.16, 6.38, 28.23], [-3.16, 7.74, 28.22], [-3.18, 6.33, 26.34], [4.73, 3.65, 26.36], [-1.15, 4.98, 26.35], [-1.17, 9.14, 35.91], [2.78, 6.35, 35.91], [0.81, 7.75, 35.94], [0.81, 6.37, 34.01], [0.81, 9.12, 34.0], [2.79, 5.0, 34.03], [-5.13, 3.62, 32.08], [-1.17, 6.37, 32.08], [0.81, 7.75, 32.07], [0.82, 6.37, 30.12], [0.81, 9.12, 30.13], [2.78, 5.01, 30.15], [-5.16, 3.63, 28.16], [2.77, 6.39, 28.14], [0.8, 7.75, 28.14], [0.77, 6.35, 26.18], [0.73, 9.11, 26.18], [2.82, 4.98, 26.31], [-1.17, 3.65, 35.91], [-5.13, 6.35, 35.91], [0.81, 2.25, 35.94], [0.81, 0.87, 34.01], [0.81, 3.62, 34.0], [-5.12, 5.0, 34.03], [2.78, 3.62, 32.08], [-1.17, 0.88, 32.08], [0.81, 2.25, 32.07], [0.8, 0.87, 30.15], [0.8, 3.63, 30.16], [-5.13, 4.99, 30.15], [2.76, 3.63, 28.24], [-5.15, 6.39, 28.26], [0.82, 2.26, 28.2], [0.84, 0.86, 26.26], [0.85, 3.61, 26.18], [-5.13, 5.04, 26.32], [-5.12, 3.65, 35.91], [-1.17, 0.85, 35.91], [-3.15, 2.25, 35.94], [4.76, 6.37, 34.01], [-3.15, 3.62, 34.0], [6.74, 5.0, 34.03], [-1.17, 3.62, 32.08], [2.78, 6.37, 32.08], [-3.15, 2.25, 32.07], [4.75, 6.37, 30.11], [-3.15, 3.62, 30.11], [6.74, 5.0, 30.15], [-1.13, 3.61, 28.21], [-1.15, 0.86, 28.2], [-3.15, 2.24, 28.15], [4.87, 6.4, 26.16], [-3.09, 3.66, 26.27], [6.69, 4.98, 26.31]], "relaxed_positions_A": [[1.28, 6.02, 7.26], [0.29, 7.49, 8.15], [1.09, 9.31, 7.96], [2.63, 5.41, 8.68], [-1.4, 7.13, 9.08], [2.58, 8.97, 9.81], [-3.71, 5.07, 10.43], [0.0, 6.79, 10.97], [1.32, 8.59, 11.78], [-0.0, 10.15, 12.16], [-1.56, 6.36, 12.73], [2.64, 8.05, 13.3], [-3.96, 4.12, 13.67], [0.0, 5.93, 14.46], [1.56, 7.62, 15.04], [0.0, 9.31, 15.62], [-1.32, 5.62, 16.41], [2.64, 7.2, 16.78], [-4.2, 3.39, 17.35], [-5.27, 5.08, 17.93], [1.32, 6.65, 18.3], [0.0, 8.46, 19.09], [-6.35, 4.69, 19.63], [2.54, 6.25, 20.28], [-1.29, 8.13, 21.08], [-5.24, 4.25, 21.31], [1.05, 5.84, 22.08], [0.14, 7.7, 22.56], [1.34, 9.35, 22.78], [-3.1, 5.16, 24.05], [-0.53, 7.61, 24.52], [2.85, 9.02, 24.64], [-3.99, 6.02, 7.26], [-4.98, 7.49, 8.15], [3.73, 3.81, 7.96], [-2.64, 5.41, 8.68], [1.24, 1.63, 9.08], [-2.69, 8.97, 9.81], [6.84, 5.07, 10.43], [-5.27, 6.79, 10.97], [3.95, 3.1, 11.78], [2.63, 4.66, 12.16], [1.08, 0.86, 12.73], [-2.64, 8.05, 13.3], [-1.32, 9.62, 13.67], [-5.27, 5.93, 14.46], [-3.71, 7.62, 15.04], [2.64, 3.82, 15.62], [-6.59, 5.62, 16.41], [-2.64, 7.2, 16.78], [-1.56, 8.89, 17.35], [5.27, 5.08, 17.93], [-3.96, 6.65, 18.3], [2.64, 2.97, 19.09], [4.21, 4.64, 19.69], [-2.66, 6.36, 20.28], [1.24, 2.66, 20.96], [5.29, 4.2, 21.42], [-4.21, 5.93, 22.04], [2.54, 2.16, 22.46], [3.89, 3.65, 22.93], [7.34, 5.51, 24.25], [1.31, 2.08, 24.21], [-2.89, 7.67, 24.34], [6.56, 6.02, 7.26], [-2.35, 1.99, 8.15], [-1.55, 3.81, 7.96], [-0.01, 10.91, 8.68], [3.87, 7.13, 9.08], [-0.06, 3.47, 9.81], [1.57, 5.07, 10.43], [5.28, 6.79, 10.97], [-1.32, 3.1, 11.78], [-2.64, 4.66, 12.16], [3.71, 6.36, 12.73], [0.0, 2.55, 13.3], [1.32, 4.12, 13.67], [5.27, 5.93, 14.46], [-1.08, 2.13, 15.04], [-2.64, 3.82, 15.62], [3.96, 5.62, 16.41], [0.0, 1.7, 16.78], [1.08, 3.39, 17.35], [0.0, 5.08, 17.93], [-1.32, 1.16, 18.3], [-2.64, 2.97, 19.09], [-1.11, 4.67, 19.66], [-0.07, 0.81, 20.28], [3.88, 8.1, 20.89], [-0.09, 4.22, 21.41], [6.34, 5.87, 22.07], [-2.77, 2.08, 22.43], [-1.51, 3.67, 22.87], [2.11, 5.21, 24.18], [3.93, 7.08, 24.02], [-1.09, 2.36, 25.02], [2.81, 3.64, 35.95], [-1.14, 6.34, 35.96], [-3.12, 7.74, 35.99], [-3.12, 6.36, 34.05], [4.79, 3.62, 34.05], [-1.14, 4.99, 34.08], [-1.14, 9.11, 32.13], [-5.1, 6.36, 32.13], [-3.12, 7.74, 32.12], [-3.12, 6.34, 30.19], [4.78, 3.61, 30.19], [-1.14, 4.98, 30.2], [-1.13, 9.07, 28.29], [-1.12, 6.36, 28.26], [-3.14, 7.73, 28.28], [-3.18, 6.29, 26.4], [4.74, 3.6, 26.41], [-1.11, 4.97, 26.4], [-1.14, 9.13, 35.95], [2.81, 6.34, 35.96], [0.84, 7.74, 35.99], [0.83, 6.36, 34.05], [0.83, 9.11, 34.05], [2.81, 4.99, 34.08], [-5.1, 3.61, 32.13], [-1.14, 6.36, 32.13], [0.83, 7.74, 32.12], [0.86, 6.36, 30.16], [0.85, 9.11, 30.16], [2.81, 5.0, 30.19], [-5.13, 3.62, 28.16], [2.83, 6.38, 28.14], [0.85, 7.73, 28.19], [0.82, 6.35, 26.18], [0.74, 9.09, 26.18], [2.86, 4.98, 26.34], [-1.14, 3.64, 35.95], [-5.1, 6.34, 35.96], [0.84, 2.24, 35.99], [0.83, 0.86, 34.05], [0.83, 3.62, 34.05], [-5.1, 4.99, 34.08], [2.81, 3.61, 32.13], [-1.14, 0.87, 32.13], [0.83, 2.24, 32.12], [0.83, 0.86, 30.2], [0.83, 3.63, 30.21], [-5.11, 4.97, 30.19], [2.76, 3.63, 28.28], [-5.14, 6.38, 28.29], [0.83, 2.24, 28.26], [0.82, 0.86, 26.28], [0.87, 3.6, 26.2], [-5.13, 5.03, 26.34], [-5.1, 3.64, 35.95], [-1.14, 0.84, 35.96], [-3.12, 2.24, 35.99], [4.79, 6.36, 34.05], [-3.12, 3.62, 34.05], [6.77, 4.99, 34.08], [-1.14, 3.61, 32.13], [2.81, 6.36, 32.13], [-3.12, 2.24, 32.12], [4.76, 6.35, 30.16], [-3.14, 3.6, 30.14], [6.77, 4.99, 30.21], [-1.1, 3.59, 28.25], [-1.13, 0.85, 28.26], [-3.1, 2.22, 28.18], [4.98, 6.39, 26.13], [-3.01, 3.62, 26.25], [6.72, 4.93, 26.43]], "largest_force_eV_per_A": 0.07}, "notes_on_the_results": {"warnings": ["The joined cell has rearranged, moving an atom of Cu in CuBSe₂ by 1.5 Å, and another search could end elsewhere."]}, "run_times": ["structure search with the learned potential PET-MAD and D3 (168 atoms): 389 s on 16 vCPUs (AMD EPYC).", "r²SCAN+rVV10 potentials and edges of a bulk crystal in our DFT code (8 atoms): 9 s on 16 vCPUs (AMD EPYC).", "HSE06 band edges of a bulk crystal in our DFT code (8 atoms): 15 s on 16 vCPUs (AMD EPYC).", "r²SCAN+rVV10 relaxation of a slab in our DFT code, 5 runs (72 to 168 atoms): 95 to 1,814 s each on 16 vCPUs (AMD EPYC, Intel Xeon).", "r²SCAN+rVV10 single point of a slab in our DFT code, 2 runs (168 atoms): 434 to 619 s each on 60 vCPUs (AMD EPYC, Intel Xeon).", "r²SCAN+rVV10 single point of a slab in our DFT code, 3 runs (72 to 96 atoms): 121 to 211 s each on 16 vCPUs (AMD EPYC, Intel Xeon)."]}